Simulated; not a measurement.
{"material": "I4/mmm ZrAl₃(001) on I-42m Cu₂CdSnS₄(001)", "family": "metals on semiconductors and insulators", "design": {"substrate": "Cu2CdSnS4", "film": "ZrAl3", "fit": 1}, "method": "One abrupt interface between two stoichiometric slabs in vacuum, at 0 K, with the film strained to the substrate. Indices are on the axes of each space group's standard setting. Each crystal was relaxed beforehand in r²SCAN+rVV10 in VASP. The learned potential PET-MAD ranked its faces and endings, and with D3 chose the arrangement, and but for magnetic metals and some other magnets set the film's thinning and inner displacements and each slab's far face, which DFT holds as they are. r²SCAN+rVV10 in our DFT code (PAW, 480 eV, dipole correction) relaxed up to 6 Å on each side of the interface, and the same atoms of each slab alone, for up to three pairs of endings. The values are those of the pair with the highest work of separation less the cost of its two cuts, which is the potential's less what the bare slabs gain in DFT. Band edges are those of the unstrained bulk crystals in HSE06, plus any spin–orbit shift from r²SCAN in VASP, lined up by the atoms' potentials in each slab's middle, and followed to the interface along any field there.", "check_against_measurements": {"summary": "The barriers were compared with published measurements on 249 pairs, whatever face was measured and with a pair's two barriers related by its measured gap, and were 0.45 eV off for electrons and 0.53 for holes (root mean square), with the largest misses on wide gaps. Their differences between two substrates under one metal beat predicting none, though for electrons only narrowly without the gaps of over 5 eV, but those between two metals on one substrate didn't: they were 0.44 eV off against 0.38, though 70% of those measured at 0.2 eV or more had the right sign. The works were compared with those of 62 pairs, mostly from liquid drops on ceramics or glass and then raised by 28% (the median by which the solid metals' calculated surface energies exceed their liquids' measured surface tensions), and were 0.76 J/m² too high on average, most of all on nitrides, SiC and diamond, and their differences were worse than predicting none (1.04 against 0.54 J/m²). The dipole is unchecked. Where two metals' barriers were calculated to differ by 0.65 eV or more, the measured difference was typically a third of that, so a ranking of metals is the calculation's, and may not hold in real contacts. The 25 electron barriers that were calculated at 0.6 eV or less, with 1.5 eV or more for holes, were 0.5 eV too low on average. About a fifth of the library was added after this comparison: most of its magnets, ordered alloys and semimetals, every crystal of over 24 atoms, and those with Pr, Nd or a noble gas. Eleven electron barriers with those metals, seven of them Cr's, were then 0.77 eV off, or 0.43 without Cr on BN, which was 2.2 eV too low. Three more were stopped unfinished.", "properties": {"electron barrier": {"bar": "missed, with an error in a change of substrate of 0.63 eV, against a bar of 0.40 and 1.31 for predicting no change", "least_change_taken_as_resolved": "0.65 eV"}, "hole barrier": {"bar": "missed, with an error in a change of substrate of 0.80 eV, against a bar of 0.40 and 1.71 for predicting no change", "least_change_taken_as_resolved": "0.8 eV"}}, "failed": {"a barrier's change between two metals on one substrate": "an error of 0.44 eV, against a bar of 0.40 and 0.38 for predicting no change", "work of separation": "an error in a change of 1.04 J/m², against a bar of 0.45 and 0.54 for predicting no change"}}, "warnings": ["Nothing tests whether the two crystals would react, or whether this interface could be grown. Other faces, endings or oxygen contents can give very different values."], "caution": "Some of these results are doubtful; see the notes after them.", "substrate": {"formula": "Cu2CdSnS4", "space_group": "I-42m", "lattice_lengths_A": [5.559, 5.559, 10.857], "face": "(001)", "cells_in_the_ending": 1, "outer_planes_before_relaxing": "Cu, S₂ at 1.2 Å, CdSn at 2.7 Å", "hse06_gap_eV": 1.07, "r2scan_rvv10_gap_without_spin_orbit_coupling_eV": 0.29, "spin_orbit_coupling_included": true, "bare_ionisation_energy_eV": 5.59, "bare_electron_affinity_eV": 4.52}, "film": {"formula": "ZrAl3", "space_group": "I4/mmm", "lattice_lengths_A": [3.994, 3.994, 17.179], "face": "(001)", "cells_in_the_ending": 1, "outer_planes_before_relaxing": "ZrAl, Al₂ at 2.2 Å", "note": "The lattice lengths are the unstrained crystal's, and the bare levels the strained film's.", "bare_work_function_eV": 4.28}, "fit": "2 cells of ZrAl₃(001) on 1 of Cu₂CdSnS₄(001), with [110] along [100], in 30.9 Å² and 72 atoms; the film is strained by −1.6% and −1.6% in the plane and +1.1% along its normal", "values": {"electron_barrier_eV": -0.1, "hole_barrier_eV": 1.17, "work_of_separation_J_per_m2": 1.61, "shortest_distance_across_A": 2.61, "interface_dipole_eV": -0.15}, "standard_errors": {"electron_barrier_eV": 0.2, "hole_barrier_eV": 0.2, "interface_dipole_eV": 0.2}, "definitions": {"electron_barrier_eV": "The substrate's conduction edge less the Fermi level.", "hole_barrier_eV": "The Fermi level less the substrate's valence edge.", "work_of_separation_J_per_m2": "The energy to part the interface into two relaxed slabs, with the film still strained.", "shortest_distance_across_A": "The shortest distance between an atom of the substrate and one of the film.", "interface_dipole_eV": "How far joining raises the film's levels against the substrate's, from where a common vacuum level puts them.", "standard_errors": "Rough allowances for tied endings, a field in a slab, charge in r²SCAN's bands or a semimetal's gap on the k-mesh. They aren't statistical, and leave out the method's own error."}, "search": ["the learned potential PET-MAD, with D3's dispersion, relaxed 32 placings of 2 pairs of endings, and has a work of separation of 1.61 J/m² for this one", "Cu₂CdSnS₄ ends, before relaxing and in one cell of its face, in Cu, S₂ at 1.2 Å, CdSn at 2.7 Å", "ZrAl₃ ends, before relaxing and in one cell of its face, in ZrAl, Al₂ at 2.2 Å"], "other_endings": ["in the same DFT with ZrAl₃ ending in Al₂, ZrAl at 2.2 Å, which ranks 0.36 J/m² behind: electron barrier −0.03 eV, hole barrier 1.10 eV, dipole −0.29 eV and work of separation 1.26 J/m² (its joined cell's furthest atom, of Al, moved 0.12 Å; less sure, for charge in r²SCAN's own bands and a negative barrier)"], "bonding": "shortest distance across 2.61 Å (Al–Cu, the film's atom first); contacts within 1.17 times their covalent radii and 0.7 Å of both atoms' shortest: Al–Cu 6.5 per nm² at 2.61–2.62 Å, Zr–Cu 6.5 per nm² at 2.71 Å, Zr–S 6.5 per nm² at 2.71 Å", "structure": {"cell_A": [[5.559, 0.0, 0.0], [0.0, 5.559, 0.0], [0.0, 0.0, 56.0]], "symbols": "Cu S S Cd Sn S S Cu Cu S S Cd Sn S S Cu Cu S S Cd Sn S S Cu Cu S S Cd Sn S S Cu Cu S S Cd Sn S S Cu Al Al Al Zr Al Al Zr Al Al Al Al Zr Al Al Zr Al Al Al Al Zr Al Al Zr Al Al Al Al Zr Al Al Zr Al", "substrate_atoms": 40, "positions_from_the_learned_potential_A": [[0.0, 2.79, 6.76], [4.01, 1.35, 6.84], [1.57, 4.21, 6.84], [0.0, 5.56, 8.35], [2.78, 2.78, 8.38], [1.44, 1.43, 9.91], [4.13, 4.12, 9.91], [2.78, 5.55, 11.08], [0.0, 2.77, 11.08], [1.34, 4.22, 12.28], [4.22, 1.34, 12.28], [2.78, 2.78, 13.8], [5.56, 5.56, 13.8], [4.22, 4.22, 15.32], [1.34, 1.34, 15.32], [5.56, 2.78, 16.51], [2.78, 5.56, 16.51], [4.12, 1.44, 17.71], [1.44, 4.12, 17.71], [5.56, 5.56, 19.23], [2.78, 2.78, 19.23], [1.44, 1.44, 20.75], [4.12, 4.12, 20.75], [2.78, 5.56, 21.94], [5.56, 2.78, 21.94], [1.34, 4.22, 23.13], [4.22, 1.34, 23.13], [2.78, 2.78, 24.65], [5.56, 5.56, 24.65], [4.22, 4.22, 26.17], [1.34, 1.34, 26.17], [0.0, 2.78, 27.35], [2.78, 5.55, 27.36], [4.11, 1.46, 28.55], [1.43, 4.11, 28.56], [5.54, 0.0, 29.99], [2.77, 2.78, 30.11], [1.43, 1.32, 31.59], [4.11, 4.23, 31.59], [5.56, 2.78, 32.5], [2.77, 2.78, 49.24], [5.55, 2.78, 49.23], [1.38, 1.39, 47.1], [1.38, 4.17, 47.01], [5.55, 2.78, 44.95], [2.77, 2.78, 44.95], [1.38, 4.17, 42.9], [1.38, 1.39, 42.81], [5.55, 2.78, 40.64], [2.78, 2.78, 40.64], [1.38, 4.16, 38.52], [1.39, 1.38, 38.38], [5.56, 5.56, 36.32], [2.78, 5.56, 36.33], [1.43, 1.36, 34.24], [1.34, 4.14, 34.28], [5.55, 5.56, 49.24], [2.77, 5.56, 49.23], [4.16, 4.17, 47.1], [4.16, 1.39, 47.01], [2.77, 5.56, 44.95], [5.55, 5.56, 44.95], [4.16, 1.39, 42.9], [4.16, 4.17, 42.81], [2.78, 5.56, 40.64], [5.56, 5.56, 40.64], [4.17, 1.39, 38.52], [4.16, 4.17, 38.38], [2.78, 2.78, 36.32], [5.55, 2.78, 36.32], [4.12, 4.19, 34.24], [4.21, 1.41, 34.28]], "relaxed_positions_A": [[0.0, 2.79, 6.76], [4.01, 1.35, 6.84], [1.57, 4.21, 6.84], [0.0, 5.56, 8.35], [2.78, 2.78, 8.38], [1.44, 1.43, 9.91], [4.13, 4.12, 9.91], [2.78, 5.55, 11.08], [0.0, 2.77, 11.08], [1.34, 4.22, 12.28], [4.22, 1.34, 12.28], [2.78, 2.78, 13.8], [5.56, 5.56, 13.8], [4.22, 4.22, 15.32], [1.34, 1.34, 15.32], [5.56, 2.78, 16.51], [2.78, 5.56, 16.51], [4.12, 1.44, 17.71], [1.44, 4.12, 17.71], [5.56, 5.56, 19.23], [2.78, 2.78, 19.23], [1.44, 1.44, 20.75], [4.12, 4.12, 20.75], [2.78, 5.56, 21.94], [5.56, 2.78, 21.94], [1.34, 4.22, 23.13], [4.22, 1.34, 23.13], [2.78, 2.78, 24.65], [5.56, 5.56, 24.65], [4.22, 4.22, 26.17], [1.34, 1.34, 26.17], [0.0, 2.78, 27.35], [2.78, 5.56, 27.36], [4.11, 1.46, 28.54], [1.44, 4.1, 28.54], [5.55, -0.0, 29.99], [2.78, 2.78, 30.13], [1.45, 1.31, 31.6], [4.11, 4.24, 31.6], [5.56, 2.78, 32.49], [2.77, 2.78, 49.3], [5.55, 2.78, 49.29], [1.38, 1.39, 47.16], [1.38, 4.17, 47.07], [5.55, 2.78, 45.01], [2.77, 2.78, 45.01], [1.39, 4.17, 42.96], [1.38, 1.39, 42.87], [5.56, 2.78, 40.7], [2.78, 2.78, 40.7], [1.39, 4.17, 38.55], [1.39, 1.39, 38.43], [5.56, 5.56, 36.35], [2.78, 5.56, 36.37], [1.43, 1.38, 34.31], [1.35, 4.16, 34.25], [5.55, 5.56, 49.3], [2.77, 5.56, 49.29], [4.16, 4.17, 47.16], [4.16, 1.39, 47.07], [2.77, 5.56, 45.01], [5.55, 5.56, 45.01], [4.17, 1.39, 42.96], [4.16, 4.17, 42.87], [2.78, 5.56, 40.7], [5.56, 5.56, 40.7], [4.17, 1.39, 38.55], [4.17, 4.17, 38.43], [2.78, 2.78, 36.37], [5.56, 2.78, 36.37], [4.12, 4.17, 34.31], [4.21, 1.4, 34.25]], "largest_force_eV_per_A": 0.016}, "notes_on_the_results": {"known_limit": "An outer plane is only partly filled on Cu₂CdSnS₄(001) (which keeps Cu of a plane of Cu₂). Such a face's bare levels may be far from a real surface's, and so may the line-up where the crystals hardly bond. Against measurements of liquid metals on crystals with a gap, this method's works of separation did worse than predicting no change. They are those of ideal, clean faces, and can be many times the measured ones, above all on diamond, SiC and nitrides. Our DFT code often warns that a k-mesh, which is shifted off Γ, lacks the crystal's symmetry. For 107 bulk crystals with that warning, the HSE06 gaps were within 0.1 eV of VASP's. Its effect on the slabs is untested. ", "warnings": ["The Fermi level has reached r²SCAN's own conduction band, whose carriers hold it back, so the barriers are less sure. The edges are read just behind the relaxed atoms.", "A negative barrier's size isn't reliable, since the edges were corrected after the charge had settled, and the k-mesh misses the band's extremum. It means that there is little or no barrier, and that the other is about the gap."]}, "run_times": ["structure search with the learned potential PET-MAD and D3 (72 atoms): 109 s on 16 vCPUs (AMD EPYC).", "r²SCAN+rVV10 potentials and edges of a bulk crystal in our DFT code (8 atoms): 5 s on 16 vCPUs (AMD EPYC).", "HSE06 band edges of a bulk crystal in our DFT code (8 atoms): 10 s on 16 vCPUs (AMD EPYC).", "r²SCAN+rVV10 relaxation of a slab in our DFT code, 5 runs (32 to 72 atoms): 28 to 309 s each on 16 vCPUs (AMD EPYC, Intel Xeon).", "r²SCAN+rVV10 single point of a slab in our DFT code, 5 runs (32 to 72 atoms): 40 to 221 s each on 16 vCPUs (AMD EPYC, Intel Xeon)."]}